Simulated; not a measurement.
{"series": "Thermal ALD on tetragonal MoSi₂(110) from MoI4", "what_changes": "the co-reactant", "about": "These values are gathered from the members' own records, and the series may have further members that aren't given here. A pair of members is compared in the methods that have both. The methods disagree on it if two put it in opposite orders, each by more than any stated margin, and it's otherwise too close to tell if one is within that margin. Signs are counted likewise. A percentage is null where the mean size is within the margin. Agreement between methods doesn't show that they're right.", "quantities": [{"quantity": "the lowest temperature at which the film grows, limited or not, in K", "methods_and_checks": ["Our own mean-field simulations of thermal ALD on one face of the film, every 25 °C from 50 to 650 °C, with rate constants from plane-wave DFT: rev-vdW-DF2's structures and vibrations, and each functional's single points. The model has only the film's own surface and buries free carbon only where a quantity says so, so it can miss the decomposition that ends a real window. It assumes that by-products never return, so that an uphill cycle can run, that a dose of Si or B limits itself, and that just one layer of a compound film can react in a cycle, and mixes freely. It also assumes that H and a co-reactant's own species don't crowd the precursor's, though in DFT's layers they do. Many windows rest on that, so a note gives rev-vdW-DF2's value with shared crowding where it differs. Each cycle has its own list of steps, whose choice can change a carbon-bearing precursor's growth hundreds of times, and decide whether there is any. A full layer can jam, since a step's products need their whole size in it, which can give a false lack of growth. Growth counts as the film's where it's near its composition, the precursor doesn't go on depositing with its residues, and no one foreign solid stays favoured, with over one atom a nm² of its foreign elements on the face, through all the doses (in unlimited growth, the precursor's) of the last cycle, or of most of the last ones where they swing. One usually is after some dose, so a real film may be impure. Growth doesn't count as self-limited where a longer dose of the precursor, or of a co-reactant with Al or Zn, was found to raise the deposit steeply, to several layers. All four functionals put every checked deposition from a halide, a carbonyl or RuO4 too far uphill, by about half of its enthalpy's mean size, so a lack of growth, or etching, may be false even where they agree. This model missed our pass mark against published processes (70% of each outcome right, and temperatures within 50 K, better than guessing their median and 75% in order). So did an earlier version, whose cases guided its changes. It ran at its own doses, on flat faces, and is fitted to no case, but wasn't built blind to any. Growth counted, self-limited or not, at any temperature that the paper tried, unless one foreign solid stayed favoured. The figures are rev-vdW-DF2's. Its new cases are too few for a pass. Of 6 processes that grew the metal, it grew it in 3, but all of those are just old cases with one more dose. In 6 that grew an oxide or a nitride, it grew no metal, but nothing else either. For 7 precursors, its temperatures of decomposition were a mean 219 K from the published ones (42% of the absolute temperature; +162 K with its sign), or 120 K (23%; +40 K) if their carbon can become graphite, against 85 K for guessing their median. Many of the published ones are only upper bounds, and one is disputed. On the old cases, which are no test of the changes, it grew the metal in 19 of the 24 that did (RPBE in 4, and rev-vdW-DF2 in 2 if every adsorbate crowds every other), and wrongly in 3 of the 11 that didn't. It was off by 78 K (16%; +58 K) in 18 lowest reported temperatures of growth, against 47 K for guessing, and by 267 K (50%; +255 K) in 8 of decomposition, or 126 K (24%; +37 K) with graphite, against 86 K. Temperatures outside 50 to 650 °C count as those ends, and without graphite 9 of the 15 precursors didn't decompose below 650 °C. Most of the processes that grew the metal burn the ligands of Ru, Rh or Ir, and none confirms the model's growth from a chloride, or of a silicide or an aluminide. The model also missed our pass mark on published processes for Co, Cu, Ni, Pt, W and four nitrides, with no silicide or aluminide among them. They were listed beforehand, but the model was then changed after runs on closely related cycles, and a few weren't calculated. In rev-vdW-DF2 it grew the metal in 13 of 15 that did (7 if every adsorbate crowds every other, and 4 in RPBE), though two of those were only a Cu precursor's own decomposition. The count stayed at 13 until more of nitrogen's steps were added, which made it 14, but that came after these results had been seen, so the gain is no test. It grew the metal in just 2 of 12 more that had been set aside as poorer tests. It grew a conducting nitride in 2 of 10 that did, and only from 450 °C. Of 28 that gave an oxide, another nitride or nothing, it wrongly grew the conductor in 11 (4 with that crowding), and nothing in 14. With O₂ or O₃ as the only co-reactant, all 12 processes of Co, Cu, Ni and W really gave oxides, but it gave the metal in 7. It was off by a mean 122 K (23% of the absolute temperature; +89 K with its sign) in 11 lowest reported temperatures of growth, most of all on the nitrides, against 79 K for guessing their median. In 11 temperatures of decomposition, many only bounds and none on Cu or Ni, it was off by 264 K (51%; +264 K), or 135 K (26%; +84 K) with graphite, against 66 K. Those figures count as 650 °C the 2 that didn't grow below that, and the 7 that didn't decompose (1 with graphite)."], "members": [{"member": "Si2Cl6 and then H2", "note": "With shared crowding, 673 K. Any metal from the precursor by itself grows at this compound face's rates, though it would soon cover the face, so such growth may be false. MoI3 leaves as fast as its vapour pressure in the model allows at 400 to 475 °C in rev-vdW-DF2; 425 to 575 °C in r²SCAN+rVV10; 425 to 500 °C in optB88-vdW. That rate is an upper bound, and the pressure can be several powers of ten off, so any etching, onset or end of growth there is unsure. In rev-vdW-DF2 MoI4's dose is over 10,000 times its vapour pressure at 50 to 75 °C, so it would probably just condense there. The model doesn't let it, so any growth there may be false. At 300 °C in r²SCAN+rVV10 the cycles don't settle, but swing, and their mean is given. Such swings need the model's uniform layer, and may not be real.", "rev-vdW-DF2": 498.0, "r²SCAN+rVV10": 548.0, "optB88-vdW": 448.0, "RPBE": 473.0}, {"member": "Si2H6", "note": "With shared crowding, 723 K. Any metal from the precursor by itself grows at this compound face's rates, though it would soon cover the face, so such growth may be false. MoI3 leaves as fast as its vapour pressure in the model allows at 400 to 475 °C in rev-vdW-DF2; 425 to 575 °C in r²SCAN+rVV10; 425 to 500 °C in optB88-vdW. That rate is an upper bound, and the pressure can be several powers of ten off, so any etching, onset or end of growth there is unsure. In rev-vdW-DF2 MoI4's dose is over 10,000 times its vapour pressure at 50 to 75 °C, so it would probably just condense there. The model doesn't let it, so any growth there may be false.", "rev-vdW-DF2": 623.0, "r²SCAN+rVV10": 698.0, "optB88-vdW": 573.0, "RPBE": 523.0}, {"member": "Si3H8", "note": "With shared crowding, 698 K. Any metal from the precursor by itself grows at this compound face's rates, though it would soon cover the face, so such growth may be false. MoI3 leaves as fast as its vapour pressure in the model allows at 400 to 475 °C in rev-vdW-DF2; 425 to 575 °C in r²SCAN+rVV10; 425 to 500 °C in optB88-vdW. That rate is an upper bound, and the pressure can be several powers of ten off, so any etching, onset or end of growth there is unsure. In rev-vdW-DF2 MoI4's dose is over 10,000 times its vapour pressure at 50 to 75 °C, so it would probably just condense there. The model doesn't let it, so any growth there may be false.", "rev-vdW-DF2": 598.0, "r²SCAN+rVV10": 673.0, "optB88-vdW": 548.0, "RPBE": 523.0}, {"member": "SiCl4 and then H2", "note": "None up to 923 K in rev-vdW-DF2, r²SCAN+rVV10, optB88-vdW and RPBE. Any metal from the precursor by itself grows at this compound face's rates, though it would soon cover the face, so such growth may be false. MoI3 leaves as fast as its vapour pressure in the model allows at 400 to 475 °C in rev-vdW-DF2; 425 to 575 °C in r²SCAN+rVV10; 425 to 500 °C in optB88-vdW. That rate is an upper bound, and the pressure can be several powers of ten off, so any etching, onset or end of growth there is unsure. In rev-vdW-DF2 MoI4's dose is over 10,000 times its vapour pressure at 50 to 75 °C, so it would probably just condense there. The model doesn't let it, so any growth there may be false. Such swings need the model's uniform layer, and may not be real."}, {"member": "SiH2I2", "note": "With shared crowding, 698 K. Any metal from the precursor by itself grows at this compound face's rates, though it would soon cover the face, so such growth may be false. MoI3 leaves as fast as its vapour pressure in the model allows at 400 to 475 °C in rev-vdW-DF2; 425 to 575 °C in r²SCAN+rVV10; 425 to 500 °C in optB88-vdW. That rate is an upper bound, and the pressure can be several powers of ten off, so any etching, onset or end of growth there is unsure. In rev-vdW-DF2 MoI4's dose is over 10,000 times its vapour pressure at 50 to 75 °C, so it would probably just condense there. The model doesn't let it, so any growth there may be false.", "rev-vdW-DF2": 598.0, "r²SCAN+rVV10": 673.0, "optB88-vdW": 573.0, "RPBE": 523.0}, {"member": "SiH3CH3", "note": "None up to 923 K in rev-vdW-DF2, r²SCAN+rVV10, optB88-vdW and RPBE. Any metal from the precursor by itself grows at this compound face's rates, though it would soon cover the face, so such growth may be false. MoI3 leaves as fast as its vapour pressure in the model allows at 400 to 475 °C in rev-vdW-DF2; 425 to 575 °C in r²SCAN+rVV10; 425 to 500 °C in optB88-vdW. That rate is an upper bound, and the pressure can be several powers of ten off, so any etching, onset or end of growth there is unsure. In rev-vdW-DF2 MoI4's dose is over 10,000 times its vapour pressure at 50 to 75 °C, so it would probably just condense there. The model doesn't let it, so any growth there may be false."}, {"member": "SiH3Cl", "note": "With shared crowding, none. Any metal from the precursor by itself grows at this compound face's rates, though it would soon cover the face, so such growth may be false. MoI3 leaves as fast as its vapour pressure in the model allows at 400 to 475 °C in rev-vdW-DF2; 425 to 575 °C in r²SCAN+rVV10; 425 to 500 °C in optB88-vdW. That rate is an upper bound, and the pressure can be several powers of ten off, so any etching, onset or end of growth there is unsure. In rev-vdW-DF2 MoI4's dose is over 10,000 times its vapour pressure at 50 to 75 °C, so it would probably just condense there. The model doesn't let it, so any growth there may be false.", "rev-vdW-DF2": 648.0, "r²SCAN+rVV10": 748.0, "optB88-vdW": 648.0, "RPBE": 523.0}, {"member": "SiH3N(CH3)2", "note": "With shared crowding, 698 K. Any metal from the precursor by itself grows at this compound face's rates, though it would soon cover the face, so such growth may be false. MoI3 leaves as fast as its vapour pressure in the model allows at 400 to 500 °C in rev-vdW-DF2; 425 to 575 °C in r²SCAN+rVV10; 425 to 525 °C in optB88-vdW. That rate is an upper bound, and the pressure can be several powers of ten off, so any etching, onset or end of growth there is unsure. In rev-vdW-DF2 MoI4's dose is over 10,000 times its vapour pressure at 50 to 75 °C, so it would probably just condense there. The model doesn't let it, so any growth there may be false.", "rev-vdW-DF2": 598.0, "r²SCAN+rVV10": 673.0, "optB88-vdW": 573.0, "RPBE": 523.0}, {"member": "SiH4", "note": "With shared crowding, none. Any metal from the precursor by itself grows at this compound face's rates, though it would soon cover the face, so such growth may be false. MoI3 leaves as fast as its vapour pressure in the model allows at 400 to 475 °C in rev-vdW-DF2; 425 to 575 °C in r²SCAN+rVV10; 425 to 500 °C in optB88-vdW. That rate is an upper bound, and the pressure can be several powers of ten off, so any etching, onset or end of growth there is unsure. In rev-vdW-DF2 MoI4's dose is over 10,000 times its vapour pressure at 50 to 75 °C, so it would probably just condense there. The model doesn't let it, so any growth there may be false.", "rev-vdW-DF2": 648.0, "r²SCAN+rVV10": 748.0, "optB88-vdW": 648.0, "RPBE": 523.0}, {"member": "SiH4 and then H2", "note": "With shared crowding, none. Any metal from the precursor by itself grows at this compound face's rates, though it would soon cover the face, so such growth may be false. MoI3 leaves as fast as its vapour pressure in the model allows at 400 to 475 °C in rev-vdW-DF2; 425 to 575 °C in r²SCAN+rVV10; 425 to 500 °C in optB88-vdW. That rate is an upper bound, and the pressure can be several powers of ten off, so any etching, onset or end of growth there is unsure. In rev-vdW-DF2 MoI4's dose is over 10,000 times its vapour pressure at 50 to 75 °C, so it would probably just condense there. The model doesn't let it, so any growth there may be false.", "rev-vdW-DF2": 623.0, "r²SCAN+rVV10": 698.0, "optB88-vdW": 623.0, "RPBE": 498.0}, {"member": "SiHCl3 and then H2", "note": "With shared crowding, 623 K. Any metal from the precursor by itself grows at this compound face's rates, though it would soon cover the face, so such growth may be false. MoI3 leaves as fast as its vapour pressure in the model allows at 400 to 475 °C in rev-vdW-DF2; 425 to 575 °C in r²SCAN+rVV10; 425 to 500 °C in optB88-vdW. That rate is an upper bound, and the pressure can be several powers of ten off, so any etching, onset or end of growth there is unsure. In rev-vdW-DF2 MoI4's dose is over 10,000 times its vapour pressure at 50 to 75 °C, so it would probably just condense there. The model doesn't let it, so any growth there may be false.", "rev-vdW-DF2": 473.0, "r²SCAN+rVV10": 548.0, "optB88-vdW": 423.0, "RPBE": 448.0}], "agreement": {"all methods but RPBE": {"on_each_member's_sign": {"agree": 9, "disagree": 0}, "on_each_pair's_order": {"agree": 20, "disagree": 0, "too_close_to_tell": 16}}, "all methods": {"on_each_member's_sign": {"agree": 9, "disagree": 0}, "on_each_pair's_order": {"agree": 13, "disagree": 0, "too_close_to_tell": 23}}, "r²SCAN+rVV10 against rev-vdW-DF2": {"on_each_member's_sign": {"agree": 9, "disagree": 0}, "on_each_pair's_order": {"agree": 20, "disagree": 0, "too_close_to_tell": 16}, "mean_difference": 77.8, "mean_absolute_difference_as_percent_of_the_mean_size": 13.2, "mean_absolute_difference_in_changes_between_members_as_percent_of_their_mean_size": 22.4}, "optB88-vdW against rev-vdW-DF2": {"on_each_member's_sign": {"agree": 9, "disagree": 0}, "on_each_pair's_order": {"agree": 20, "disagree": 0, "too_close_to_tell": 16}, "mean_difference": -27.8, "mean_absolute_difference_as_percent_of_the_mean_size": 4.7, "mean_absolute_difference_in_changes_between_members_as_percent_of_their_mean_size": 38.8}, "RPBE against rev-vdW-DF2": {"on_each_member's_sign": {"agree": 9, "disagree": 0}, "on_each_pair's_order": {"agree": 13, "disagree": 0, "too_close_to_tell": 23}, "mean_difference": -83.3, "mean_absolute_difference_as_percent_of_the_mean_size": 14.1, "mean_absolute_difference_in_changes_between_members_as_percent_of_their_mean_size": 67.3}}}, {"quantity": "the width of the film's window of self-limited growth up to 400 °C, in K (25 for each temperature in it)", "methods_and_checks": ["Our own mean-field simulations of thermal ALD on one face of the film, every 25 °C from 50 to 650 °C, with rate constants from plane-wave DFT: rev-vdW-DF2's structures and vibrations, and each functional's single points. The model has only the film's own surface and buries free carbon only where a quantity says so, so it can miss the decomposition that ends a real window. It assumes that by-products never return, so that an uphill cycle can run, that a dose of Si or B limits itself, and that just one layer of a compound film can react in a cycle, and mixes freely. It also assumes that H and a co-reactant's own species don't crowd the precursor's, though in DFT's layers they do. Many windows rest on that, so a note gives rev-vdW-DF2's value with shared crowding where it differs. Each cycle has its own list of steps, whose choice can change a carbon-bearing precursor's growth hundreds of times, and decide whether there is any. A full layer can jam, since a step's products need their whole size in it, which can give a false lack of growth. Growth counts as the film's where it's near its composition, the precursor doesn't go on depositing with its residues, and no one foreign solid stays favoured, with over one atom a nm² of its foreign elements on the face, through all the doses (in unlimited growth, the precursor's) of the last cycle, or of most of the last ones where they swing. One usually is after some dose, so a real film may be impure. Growth doesn't count as self-limited where a longer dose of the precursor, or of a co-reactant with Al or Zn, was found to raise the deposit steeply, to several layers. All four functionals put every checked deposition from a halide, a carbonyl or RuO4 too far uphill, by about half of its enthalpy's mean size, so a lack of growth, or etching, may be false even where they agree. This model missed our pass mark against published processes (70% of each outcome right, and temperatures within 50 K, better than guessing their median and 75% in order). So did an earlier version, whose cases guided its changes. It ran at its own doses, on flat faces, and is fitted to no case, but wasn't built blind to any. Growth counted, self-limited or not, at any temperature that the paper tried, unless one foreign solid stayed favoured. The figures are rev-vdW-DF2's. Its new cases are too few for a pass. Of 6 processes that grew the metal, it grew it in 3, but all of those are just old cases with one more dose. In 6 that grew an oxide or a nitride, it grew no metal, but nothing else either. For 7 precursors, its temperatures of decomposition were a mean 219 K from the published ones (42% of the absolute temperature; +162 K with its sign), or 120 K (23%; +40 K) if their carbon can become graphite, against 85 K for guessing their median. Many of the published ones are only upper bounds, and one is disputed. On the old cases, which are no test of the changes, it grew the metal in 19 of the 24 that did (RPBE in 4, and rev-vdW-DF2 in 2 if every adsorbate crowds every other), and wrongly in 3 of the 11 that didn't. It was off by 78 K (16%; +58 K) in 18 lowest reported temperatures of growth, against 47 K for guessing, and by 267 K (50%; +255 K) in 8 of decomposition, or 126 K (24%; +37 K) with graphite, against 86 K. Temperatures outside 50 to 650 °C count as those ends, and without graphite 9 of the 15 precursors didn't decompose below 650 °C. Most of the processes that grew the metal burn the ligands of Ru, Rh or Ir, and none confirms the model's growth from a chloride, or of a silicide or an aluminide. The model also missed our pass mark on published processes for Co, Cu, Ni, Pt, W and four nitrides, with no silicide or aluminide among them. They were listed beforehand, but the model was then changed after runs on closely related cycles, and a few weren't calculated. In rev-vdW-DF2 it grew the metal in 13 of 15 that did (7 if every adsorbate crowds every other, and 4 in RPBE), though two of those were only a Cu precursor's own decomposition. The count stayed at 13 until more of nitrogen's steps were added, which made it 14, but that came after these results had been seen, so the gain is no test. It grew the metal in just 2 of 12 more that had been set aside as poorer tests. It grew a conducting nitride in 2 of 10 that did, and only from 450 °C. Of 28 that gave an oxide, another nitride or nothing, it wrongly grew the conductor in 11 (4 with that crowding), and nothing in 14. With O₂ or O₃ as the only co-reactant, all 12 processes of Co, Cu, Ni and W really gave oxides, but it gave the metal in 7. It was off by a mean 122 K (23% of the absolute temperature; +89 K with its sign) in 11 lowest reported temperatures of growth, most of all on the nitrides, against 79 K for guessing their median. In 11 temperatures of decomposition, many only bounds and none on Cu or Ni, it was off by 264 K (51%; +264 K), or 135 K (26%; +84 K) with graphite, against 66 K. Those figures count as 650 °C the 2 that didn't grow below that, and the 7 that didn't decompose (1 with graphite)."], "members": [{"member": "Si2Cl6 and then H2", "note": "With shared crowding, 0 K. Any metal from the precursor by itself grows at this compound face's rates, though it would soon cover the face, so such growth may be false. MoI3 leaves as fast as its vapour pressure in the model allows at 400 to 475 °C in rev-vdW-DF2; 425 to 575 °C in r²SCAN+rVV10; 425 to 500 °C in optB88-vdW. That rate is an upper bound, and the pressure can be several powers of ten off, so any etching, onset or end of growth there is unsure. In rev-vdW-DF2 MoI4's dose is over 10,000 times its vapour pressure at 50 to 75 °C, so it would probably just condense there. The model doesn't let it, so any growth there may be false. At 300 °C in r²SCAN+rVV10 the cycles don't settle, but swing, and their mean is given. Such swings need the model's uniform layer, and may not be real."}, {"member": "Si2H6", "note": "With shared crowding, 0 K. Any metal from the precursor by itself grows at this compound face's rates, though it would soon cover the face, so such growth may be false. MoI3 leaves as fast as its vapour pressure in the model allows at 400 to 475 °C in rev-vdW-DF2; 425 to 575 °C in r²SCAN+rVV10; 425 to 500 °C in optB88-vdW. That rate is an upper bound, and the pressure can be several powers of ten off, so any etching, onset or end of growth there is unsure. In rev-vdW-DF2 MoI4's dose is over 10,000 times its vapour pressure at 50 to 75 °C, so it would probably just condense there. The model doesn't let it, so any growth there may be false.", "r²SCAN+rVV10": 0.0}, {"member": "Si3H8", "note": "With shared crowding, 0 K. Any metal from the precursor by itself grows at this compound face's rates, though it would soon cover the face, so such growth may be false. MoI3 leaves as fast as its vapour pressure in the model allows at 400 to 475 °C in rev-vdW-DF2; 425 to 575 °C in r²SCAN+rVV10; 425 to 500 °C in optB88-vdW. That rate is an upper bound, and the pressure can be several powers of ten off, so any etching, onset or end of growth there is unsure. In rev-vdW-DF2 MoI4's dose is over 10,000 times its vapour pressure at 50 to 75 °C, so it would probably just condense there. The model doesn't let it, so any growth there may be false."}, {"member": "SiCl4 and then H2", "note": "Any metal from the precursor by itself grows at this compound face's rates, though it would soon cover the face, so such growth may be false. MoI3 leaves as fast as its vapour pressure in the model allows at 400 to 475 °C in rev-vdW-DF2; 425 to 575 °C in r²SCAN+rVV10; 425 to 500 °C in optB88-vdW. That rate is an upper bound, and the pressure can be several powers of ten off, so any etching, onset or end of growth there is unsure. In rev-vdW-DF2 MoI4's dose is over 10,000 times its vapour pressure at 50 to 75 °C, so it would probably just condense there. The model doesn't let it, so any growth there may be false. Such swings need the model's uniform layer, and may not be real.", "rev-vdW-DF2": 0.0, "r²SCAN+rVV10": 0.0, "optB88-vdW": 0.0, "RPBE": 0.0}, {"member": "SiH2I2", "note": "With shared crowding, 0 K. Any metal from the precursor by itself grows at this compound face's rates, though it would soon cover the face, so such growth may be false. MoI3 leaves as fast as its vapour pressure in the model allows at 400 to 475 °C in rev-vdW-DF2; 425 to 575 °C in r²SCAN+rVV10; 425 to 500 °C in optB88-vdW. That rate is an upper bound, and the pressure can be several powers of ten off, so any etching, onset or end of growth there is unsure. In rev-vdW-DF2 MoI4's dose is over 10,000 times its vapour pressure at 50 to 75 °C, so it would probably just condense there. The model doesn't let it, so any growth there may be false."}, {"member": "SiH3CH3", "note": "Any metal from the precursor by itself grows at this compound face's rates, though it would soon cover the face, so such growth may be false. MoI3 leaves as fast as its vapour pressure in the model allows at 400 to 475 °C in rev-vdW-DF2; 425 to 575 °C in r²SCAN+rVV10; 425 to 500 °C in optB88-vdW. That rate is an upper bound, and the pressure can be several powers of ten off, so any etching, onset or end of growth there is unsure. In rev-vdW-DF2 MoI4's dose is over 10,000 times its vapour pressure at 50 to 75 °C, so it would probably just condense there. The model doesn't let it, so any growth there may be false.", "rev-vdW-DF2": 0.0, "r²SCAN+rVV10": 0.0, "optB88-vdW": 0.0, "RPBE": 0.0}, {"member": "SiH3Cl", "note": "Any metal from the precursor by itself grows at this compound face's rates, though it would soon cover the face, so such growth may be false. MoI3 leaves as fast as its vapour pressure in the model allows at 400 to 475 °C in rev-vdW-DF2; 425 to 575 °C in r²SCAN+rVV10; 425 to 500 °C in optB88-vdW. That rate is an upper bound, and the pressure can be several powers of ten off, so any etching, onset or end of growth there is unsure. In rev-vdW-DF2 MoI4's dose is over 10,000 times its vapour pressure at 50 to 75 °C, so it would probably just condense there. The model doesn't let it, so any growth there may be false.", "rev-vdW-DF2": 0.0, "r²SCAN+rVV10": 0.0, "optB88-vdW": 0.0}, {"member": "SiH3N(CH3)2", "note": "With shared crowding, 0 K. Any metal from the precursor by itself grows at this compound face's rates, though it would soon cover the face, so such growth may be false. MoI3 leaves as fast as its vapour pressure in the model allows at 400 to 500 °C in rev-vdW-DF2; 425 to 575 °C in r²SCAN+rVV10; 425 to 525 °C in optB88-vdW. That rate is an upper bound, and the pressure can be several powers of ten off, so any etching, onset or end of growth there is unsure. In rev-vdW-DF2 MoI4's dose is over 10,000 times its vapour pressure at 50 to 75 °C, so it would probably just condense there. The model doesn't let it, so any growth there may be false."}, {"member": "SiH4", "note": "Any metal from the precursor by itself grows at this compound face's rates, though it would soon cover the face, so such growth may be false. MoI3 leaves as fast as its vapour pressure in the model allows at 400 to 475 °C in rev-vdW-DF2; 425 to 575 °C in r²SCAN+rVV10; 425 to 500 °C in optB88-vdW. That rate is an upper bound, and the pressure can be several powers of ten off, so any etching, onset or end of growth there is unsure. In rev-vdW-DF2 MoI4's dose is over 10,000 times its vapour pressure at 50 to 75 °C, so it would probably just condense there. The model doesn't let it, so any growth there may be false.", "rev-vdW-DF2": 0.0, "r²SCAN+rVV10": 0.0}, {"member": "SiH4 and then H2", "note": "With shared crowding, 0 K. Any metal from the precursor by itself grows at this compound face's rates, though it would soon cover the face, so such growth may be false. MoI3 leaves as fast as its vapour pressure in the model allows at 400 to 475 °C in rev-vdW-DF2; 425 to 575 °C in r²SCAN+rVV10; 425 to 500 °C in optB88-vdW. That rate is an upper bound, and the pressure can be several powers of ten off, so any etching, onset or end of growth there is unsure. In rev-vdW-DF2 MoI4's dose is over 10,000 times its vapour pressure at 50 to 75 °C, so it would probably just condense there. The model doesn't let it, so any growth there may be false.", "r²SCAN+rVV10": 0.0}, {"member": "SiHCl3 and then H2", "note": "With shared crowding, 25 K. Any metal from the precursor by itself grows at this compound face's rates, though it would soon cover the face, so such growth may be false. MoI3 leaves as fast as its vapour pressure in the model allows at 400 to 475 °C in rev-vdW-DF2; 425 to 575 °C in r²SCAN+rVV10; 425 to 500 °C in optB88-vdW. That rate is an upper bound, and the pressure can be several powers of ten off, so any etching, onset or end of growth there is unsure. In rev-vdW-DF2 MoI4's dose is over 10,000 times its vapour pressure at 50 to 75 °C, so it would probably just condense there. The model doesn't let it, so any growth there may be false."}]}]}